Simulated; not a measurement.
{"material": "P4₂/mnm TiO₂(110) on F-43m CdSe(110)", "family": "junctions of semiconductors and insulators", "design": {"substrate": "CdSe F-43m", "film": "TiO2", "fit": 1}, "method": "One abrupt interface between two stoichiometric slabs in vacuum, at 0 K, with the film strained to the substrate. Indices are on the axes of each space group's standard setting. Each crystal was relaxed beforehand in r²SCAN+rVV10 in VASP. The learned potential PET-MAD ranked its faces and endings, and with D3 chose the arrangement, and but for magnetic metals and some other magnets set the film's thinning and inner displacements and each slab's far face, which DFT holds as they are. r²SCAN+rVV10 in our DFT code (PAW, 480 eV, dipole correction) relaxed up to 6 Å on each side of the interface, and the same atoms of each slab alone, for up to three pairs of endings. The values are those of the pair with the highest work of separation less the cost of its two cuts, which is the potential's less what the bare slabs gain in DFT. Band edges are those of the unstrained bulk crystals in HSE06, plus any spin–orbit shift from r²SCAN in VASP, lined up by the atoms' potentials in each slab's middle, and followed to the interface along any field there.", "check_against_measurements": {"summary": "The valence offsets were compared with published measurements on 103 pairs, whatever face was measured, and the conduction offsets on 40, many of them derived from measured gaps. They were 0.91 and 0.93 eV off (root mean square). Half of the valence offsets were within 0.38 eV, but 19 missed by over 1 eV, and the worst by 3.9 eV. Sorted afterwards, those with a face that is said to be made neutral by a partly filled plane, or with a warning of a field, did no better than predicting no change, and those with a gap of over 6 eV were about 1.2 eV off. The work and the dipole are unchecked. About a fifth of the library was added after this comparison: most of its magnets, ordered alloys and semimetals, every crystal of over 24 atoms, and those with Pr, Nd or a noble gas.", "properties": {"valence offset": {"bar": "missed, with a mean error in a change of 0.92 eV, against a bar of 0.35 and 1.76 for predicting no change", "least_change_taken_as_resolved": "0.95 eV"}, "conduction offset": {"bar": "missed, with a mean error in a change of 0.70 eV, against a bar of 0.35 and 1.42 for predicting no change", "least_change_taken_as_resolved": "0.95 eV"}}}, "known_limit": "Our DFT code often warns that a k-mesh, which is shifted off Γ, lacks the crystal's symmetry. For 107 bulk crystals with that warning, the HSE06 gaps were within 0.1 eV of VASP's. Its effect on the slabs is untested.", "warnings": ["Nothing tests how far the two crystals would react in time, or whether this interface could be grown. Other faces, endings or oxygen contents can give very different values."], "substrate": {"formula": "CdSe", "space_group": "F-43m", "lattice_lengths_A": [6.111, 6.111, 6.111], "face": "(110)", "cells_in_the_ending": 1, "outer_planes_before_relaxing": "CdSe, CdSe at 2.2 Å", "on_the_relaxed_bare_face": "each element's outermost atom lies at a depth of 0.0 Å for Se and 0.7 Å for Cd", "hse06_gap_eV": 1.39, "r2scan_rvv10_gap_without_spin_orbit_coupling_eV": 1.01, "spin_orbit_coupling_included": true, "bare_ionisation_energy_eV": 6.18, "bare_electron_affinity_eV": 4.79}, "film": {"formula": "TiO2", "space_group": "P4_2/mnm", "lattice_lengths_A": [4.587, 4.587, 2.957], "face": "(110)", "cells_in_the_ending": 1, "outer_planes_before_relaxing": "O, Ti₂O₂ at 1.3 Å, O at 2.5 Å", "on_the_relaxed_bare_face": "each element's outermost atom lies at a depth of 0.0 Å for O and 1.0 Å for Ti", "note": "The lattice lengths are the unstrained crystal's, and the bare levels the strained film's.", "hse06_gap_eV": 3.37, "r2scan_rvv10_gap_without_spin_orbit_coupling_eV": 2.21, "spin_orbit_coupling_included": false, "bare_ionisation_energy_eV": 8.03, "bare_electron_affinity_eV": 4.65}, "fit": "4 cells of TiO₂(110) on 3 of CdSe(110), with [001] along [001], in 79.2 Å² and 210 atoms; the film is strained by +3.3% and −0.1% in the plane and −0.9% along its normal", "values": {"valence_offset_eV": -2.34, "conduction_offset_eV": -0.35, "work_of_separation_J_per_m2": 0.28, "shortest_distance_across_A": 2.48, "interface_dipole_eV": -0.49, "alignment": "staggered (type II), with the lower conduction edge in TiO₂ and the higher valence edge in CdSe"}, "standard_errors": {}, "definitions": {"valence_offset_eV": "The film's valence edge less the substrate's.", "conduction_offset_eV": "The film's conduction edge less the substrate's.", "work_of_separation_J_per_m2": "The energy to part the interface into two relaxed slabs, with the film still strained.", "shortest_distance_across_A": "The shortest distance between an atom of the substrate and one of the film.", "interface_dipole_eV": "How far joining raises the film's levels against the substrate's, from where a common vacuum level puts them."}, "search": ["the learned potential PET-MAD, with D3's dispersion, relaxed 32 placings, and has a work of separation of 0.39 J/m² for this one", "CdSe ends, before relaxing and in one cell of its face, in CdSe, CdSe at 2.2 Å", "TiO₂ ends, before relaxing and in one cell of its face, in O, Ti₂O₂ at 1.3 Å, O at 2.5 Å"], "other_endings": [], "bonding": "shortest distance across 2.48 Å (O–Cd, the film's atom first); contacts within 1.17 times their covalent radii and 0.7 Å of both atoms' shortest: Ti–Se 1.3 per nm² at 3.24 Å", "structure": {"cell_A": [[0.0, 6.111, 0.0], [-12.963, 0.0, 0.0], [0.0, 0.0, 56.0]], "symbols": "Cd Se Cd Se Cd Se Cd Se Cd Se Cd Se Cd Se Cd Se Cd Se Cd Se Cd Se Cd Se Cd Se Cd Se Cd Se Cd Se Cd Se Cd Se Cd Se Cd Se Cd Se Cd Se Cd Se Cd Se Cd Se Cd Se Cd Se Cd Se Cd Se Cd Se Cd Se Cd Se Cd Se O Ti Ti O O O O Ti Ti O O O O Ti Ti O O O O Ti Ti O O O O Ti Ti O O O O Ti Ti O O O O Ti Ti O O O O Ti Ti O O O O Ti Ti O O O O Ti Ti O O O O Ti Ti O O O O Ti Ti O O O O Ti Ti O O O O Ti Ti O O O O Ti Ti O O O O Ti Ti O O O O Ti Ti O O O O Ti Ti O O O O Ti Ti O O O O Ti Ti O O O O Ti Ti O O O O Ti Ti O O O O Ti Ti O O O O Ti Ti O O O", "substrate_atoms": 66, "positions_from_the_learned_potential_A": [[-8.64, 0.48, 7.53], [-6.48, 1.69, 6.8], [-6.48, 3.07, 9.02], [-8.64, 4.6, 9.19], [-8.64, 0.04, 11.35], [-6.48, 1.57, 11.26], [-6.48, 3.06, 13.45], [-8.64, 4.58, 13.45], [-8.64, 0.0, 15.62], [-6.48, 1.53, 15.62], [-6.48, 3.06, 17.78], [-8.64, 4.58, 17.78], [-8.64, 0.0, 19.94], [-6.48, 1.53, 19.94], [-6.48, 3.06, 22.1], [-8.64, 4.58, 22.1], [-8.56, 6.07, 24.32], [-6.48, 1.61, 24.36], [-6.49, 3.0, 26.7], [-8.59, 4.66, 26.57], [-8.83, 0.35, 28.56], [-6.5, 1.59, 28.93], [-4.32, 0.48, 7.53], [-2.15, 1.69, 6.8], [-2.16, 3.07, 9.02], [-4.32, 4.6, 9.19], [-4.32, 0.04, 11.35], [-2.16, 1.57, 11.26], [-2.16, 3.06, 13.45], [-4.32, 4.58, 13.45], [-4.32, 0.0, 15.62], [-2.16, 1.53, 15.62], [-2.16, 3.06, 17.78], [-4.32, 4.58, 17.78], [-4.32, 0.0, 19.94], [-2.16, 1.53, 19.94], [-2.16, 3.06, 22.1], [-4.32, 4.58, 22.1], [-4.4, 6.07, 24.33], [-2.25, 1.52, 24.21], [-2.29, 3.08, 26.4], [-4.39, 4.66, 26.57], [-4.17, 0.34, 28.57], [-1.92, 1.63, 28.47], [-12.96, 0.48, 7.53], [-10.8, 1.69, 6.8], [-10.8, 3.07, 9.02], [-12.96, 4.6, 9.19], [-12.96, 0.04, 11.35], [-10.8, 1.57, 11.26], [-10.8, 3.06, 13.45], [0.0, 4.58, 13.45], [0.0, 0.0, 15.62], [-10.8, 1.53, 15.62], [-10.8, 3.06, 17.78], [0.0, 4.58, 17.78], [0.0, 0.0, 19.94], [-10.8, 1.53, 19.94], [-10.8, 3.06, 22.1], [0.0, 4.58, 22.1], [-0.01, 0.15, 24.12], [-10.72, 1.51, 24.2], [-10.68, 3.08, 26.37], [-0.01, 4.38, 25.98], [-0.01, 0.25, 27.54], [-11.06, 1.65, 28.45], [-6.51, 2.64, 49.2], [-3.27, 2.64, 47.79], [-6.52, 4.19, 48.18], [-4.48, 4.16, 48.09], [-2.05, 4.16, 48.1], [-6.51, 2.62, 46.7], [-3.25, 2.63, 46.01], [-6.38, 2.64, 44.87], [-3.13, 4.16, 44.65], [-1.31, 4.16, 44.76], [-5.21, 4.16, 44.78], [-3.26, 2.63, 43.51], [-6.5, 2.63, 42.8], [-3.26, 2.63, 41.55], [-6.5, 4.16, 41.55], [-4.53, 4.16, 41.55], [-2.0, 4.17, 41.55], [-6.5, 2.63, 40.29], [-3.26, 2.63, 39.59], [-6.5, 2.63, 38.33], [-3.26, 4.16, 38.33], [-1.28, 4.16, 38.33], [-5.24, 4.17, 38.33], [-3.26, 2.63, 37.08], [-6.5, 2.63, 36.37], [-3.14, 2.66, 35.09], [-6.36, 4.16, 35.23], [-4.54, 4.15, 35.13], [-1.97, 4.16, 35.12], [-6.49, 2.65, 33.86], [-3.26, 2.62, 33.21], [-6.52, 2.65, 32.05], [-3.3, 4.29, 31.73], [-1.25, 4.19, 31.75], [-5.3, 4.19, 31.81], [-3.37, 2.69, 30.74], [-0.02, 2.64, 49.2], [-9.75, 2.64, 47.79], [-0.04, 4.19, 48.18], [-10.96, 4.16, 48.09], [-8.53, 4.16, 48.1], [-0.03, 2.62, 46.7], [-9.74, 2.63, 46.01], [-12.86, 2.64, 44.87], [-9.61, 4.16, 44.65], [-7.8, 4.16, 44.76], [-11.69, 4.16, 44.78], [-9.74, 2.63, 43.51], [-0.02, 2.63, 42.8], [-9.74, 2.63, 41.55], [-0.02, 4.16, 41.55], [-11.01, 4.16, 41.55], [-8.48, 4.17, 41.55], [-0.02, 2.63, 40.29], [-9.74, 2.63, 39.59], [-0.02, 2.63, 38.33], [-9.74, 4.16, 38.33], [-7.77, 4.16, 38.33], [-11.72, 4.17, 38.33], [-9.74, 2.63, 37.08], [-0.02, 2.63, 36.37], [-9.61, 2.65, 35.08], [-12.85, 4.16, 35.23], [-11.04, 4.16, 35.14], [-8.46, 4.16, 35.12], [-0.01, 2.65, 33.84], [-9.78, 2.61, 33.22], [-0.03, 2.67, 32.05], [-9.74, 4.29, 31.73], [-7.73, 4.19, 31.82], [-11.77, 4.2, 31.74], [-9.65, 2.69, 30.74], [-6.51, 5.7, 49.2], [-3.27, 5.7, 47.79], [-6.52, 1.13, 48.18], [-4.48, 1.11, 48.09], [-2.05, 1.11, 48.1], [-6.51, 5.68, 46.7], [-3.25, 5.69, 46.01], [-6.38, 5.7, 44.87], [-3.13, 1.11, 44.65], [-1.31, 1.1, 44.76], [-5.21, 1.1, 44.78], [-3.26, 5.69, 43.51], [-6.5, 5.69, 42.8], [-3.26, 5.69, 41.55], [-6.5, 1.11, 41.55], [-4.53, 1.1, 41.55], [-2.0, 1.11, 41.55], [-6.5, 5.69, 40.29], [-3.26, 5.69, 39.59], [-6.5, 5.69, 38.33], [-3.26, 1.11, 38.33], [-1.28, 1.1, 38.33], [-5.24, 1.11, 38.33], [-3.26, 5.69, 37.08], [-6.5, 5.69, 36.37], [-3.14, 5.71, 35.05], [-6.37, 1.11, 35.23], [-4.55, 1.1, 35.13], [-1.97, 1.11, 35.12], [-6.5, 5.68, 33.91], [-3.25, 5.66, 33.19], [-6.51, 5.72, 32.13], [-3.28, 1.27, 31.82], [-1.26, 1.13, 31.79], [-5.28, 1.11, 31.89], [-3.38, 5.74, 30.65], [-0.02, 5.7, 49.2], [-9.75, 5.7, 47.79], [-0.04, 1.13, 48.18], [-10.96, 1.11, 48.09], [-8.53, 1.11, 48.1], [-0.03, 5.68, 46.7], [-9.74, 5.69, 46.01], [-12.86, 5.7, 44.87], [-9.61, 1.11, 44.65], [-7.8, 1.1, 44.76], [-11.69, 1.1, 44.78], [-9.74, 5.69, 43.51], [-0.02, 5.69, 42.8], [-9.74, 5.69, 41.55], [-0.02, 1.11, 41.55], [-11.01, 1.1, 41.55], [-8.48, 1.11, 41.55], [-0.02, 5.69, 40.29], [-9.74, 5.69, 39.59], [-0.02, 5.69, 38.33], [-9.74, 1.11, 38.33], [-7.77, 1.1, 38.33], [-11.72, 1.11, 38.33], [-9.74, 5.69, 37.08], [-0.02, 5.69, 36.37], [-9.64, 5.7, 35.05], [-12.86, 1.11, 35.23], [-11.04, 1.09, 35.13], [-8.46, 1.11, 35.11], [-0.02, 5.69, 33.86], [-9.77, 5.67, 33.19], [-0.04, 5.72, 32.08], [-9.75, 1.26, 31.82], [-7.74, 1.11, 31.89], [-11.77, 1.12, 31.77], [-9.64, 5.74, 30.65]], "relaxed_positions_A": [[-8.64, 0.48, 7.53], [-6.48, 1.69, 6.8], [-6.48, 3.07, 9.02], [-8.64, 4.6, 9.19], [-8.64, 0.04, 11.35], [-6.48, 1.57, 11.26], [-6.48, 3.06, 13.45], [-8.64, 4.58, 13.45], [-8.64, 0.0, 15.62], [-6.48, 1.53, 15.62], [-6.48, 3.06, 17.78], [-8.64, 4.58, 17.78], [-8.64, 0.0, 19.94], [-6.48, 1.53, 19.94], [-6.48, 3.06, 22.1], [-8.64, 4.58, 22.1], [-8.55, 6.06, 24.3], [-6.48, 1.62, 24.38], [-6.49, 2.99, 26.7], [-8.58, 4.65, 26.56], [-8.81, 0.36, 28.48], [-6.49, 1.6, 29.0], [-4.32, 0.48, 7.53], [-2.15, 1.69, 6.8], [-2.16, 3.07, 9.02], [-4.32, 4.6, 9.19], [-4.32, 0.04, 11.35], [-2.16, 1.57, 11.26], [-2.16, 3.06, 13.45], [-4.32, 4.58, 13.45], [-4.32, 0.0, 15.62], [-2.16, 1.53, 15.62], [-2.16, 3.06, 17.78], [-4.32, 4.58, 17.78], [-4.32, 0.0, 19.94], [-2.16, 1.53, 19.94], [-2.16, 3.06, 22.1], [-4.32, 4.58, 22.1], [-4.42, 6.06, 24.3], [-2.26, 1.5, 24.21], [-2.28, 3.09, 26.34], [-4.4, 4.65, 26.56], [-4.17, 0.36, 28.49], [-1.94, 1.66, 28.47], [-12.96, 0.48, 7.53], [-10.8, 1.69, 6.8], [-10.8, 3.07, 9.02], [-12.96, 4.6, 9.19], [-12.96, 0.04, 11.35], [-10.8, 1.57, 11.26], [-10.8, 3.06, 13.45], [0.0, 4.58, 13.45], [0.0, 0.0, 15.62], [-10.8, 1.53, 15.62], [-10.8, 3.06, 17.78], [0.0, 4.58, 17.78], [0.0, 0.0, 19.94], [-10.8, 1.53, 19.94], [-10.8, 3.06, 22.1], [0.0, 4.58, 22.1], [-0.01, 0.15, 24.1], [-10.72, 1.5, 24.21], [-10.69, 3.09, 26.33], [-0.01, 4.41, 26.0], [-0.01, 0.27, 27.56], [-11.04, 1.67, 28.46], [-6.5, 2.65, 49.25], [-3.27, 2.65, 47.83], [-6.51, 4.19, 48.22], [-4.47, 4.17, 48.13], [-2.05, 4.17, 48.14], [-6.51, 2.63, 46.74], [-3.25, 2.64, 46.05], [-6.37, 2.65, 44.91], [-3.12, 4.17, 44.7], [-1.31, 4.16, 44.8], [-5.21, 4.16, 44.82], [-3.25, 2.64, 43.55], [-6.5, 2.64, 42.84], [-3.26, 2.64, 41.59], [-6.5, 4.17, 41.59], [-4.52, 4.16, 41.59], [-1.99, 4.17, 41.59], [-6.5, 2.64, 40.34], [-3.26, 2.64, 39.63], [-6.5, 2.64, 38.38], [-3.26, 4.17, 38.38], [-1.28, 4.16, 38.38], [-5.23, 4.17, 38.38], [-3.25, 2.64, 37.12], [-6.5, 2.64, 36.42], [-3.15, 2.68, 35.1], [-6.38, 4.16, 35.25], [-4.54, 4.16, 35.18], [-1.96, 4.17, 35.17], [-6.49, 2.65, 33.9], [-3.24, 2.63, 33.26], [-6.51, 2.66, 32.06], [-3.28, 4.25, 31.77], [-1.25, 4.19, 31.8], [-5.29, 4.19, 31.85], [-3.37, 2.67, 30.79], [-0.02, 2.65, 49.25], [-9.75, 2.65, 47.83], [-0.03, 4.19, 48.22], [-10.96, 4.17, 48.13], [-8.53, 4.17, 48.14], [-0.02, 2.63, 46.74], [-9.73, 2.64, 46.05], [-12.86, 2.65, 44.91], [-9.6, 4.17, 44.7], [-7.79, 4.16, 44.8], [-11.69, 4.16, 44.82], [-9.74, 2.64, 43.55], [-0.02, 2.64, 42.84], [-9.74, 2.64, 41.59], [-0.01, 4.17, 41.59], [-11.0, 4.16, 41.59], [-8.47, 4.17, 41.59], [-0.01, 2.64, 40.34], [-9.74, 2.64, 39.63], [-0.01, 2.64, 38.38], [-9.74, 4.17, 38.38], [-7.76, 4.16, 38.38], [-11.72, 4.17, 38.38], [-9.74, 2.64, 37.12], [-0.02, 2.64, 36.42], [-9.64, 2.67, 35.1], [-12.87, 4.17, 35.25], [-11.03, 4.16, 35.19], [-8.46, 4.17, 35.16], [-0.01, 2.65, 33.88], [-9.78, 2.63, 33.26], [-0.02, 2.66, 32.08], [-9.73, 4.25, 31.77], [-7.72, 4.19, 31.86], [-11.76, 4.19, 31.79], [-9.64, 2.68, 30.8], [-6.5, 5.7, 49.25], [-3.27, 5.7, 47.83], [-6.51, 1.14, 48.22], [-4.47, 1.11, 48.13], [-2.05, 1.11, 48.14], [-6.51, 5.68, 46.74], [-3.25, 5.69, 46.05], [-6.37, 5.7, 44.91], [-3.12, 1.11, 44.7], [-1.31, 1.11, 44.8], [-5.21, 1.11, 44.82], [-3.25, 5.69, 43.55], [-6.5, 5.69, 42.84], [-3.26, 5.69, 41.59], [-6.5, 1.11, 41.59], [-4.52, 1.11, 41.59], [-1.99, 1.12, 41.59], [-6.5, 5.69, 40.34], [-3.26, 5.69, 39.63], [-6.5, 5.69, 38.38], [-3.26, 1.11, 38.38], [-1.28, 1.11, 38.38], [-5.23, 1.12, 38.38], [-3.25, 5.69, 37.12], [-6.5, 5.69, 36.42], [-3.16, 5.73, 35.08], [-6.39, 1.12, 35.24], [-4.55, 1.1, 35.17], [-1.96, 1.11, 35.17], [-6.5, 5.68, 33.94], [-3.24, 5.68, 33.24], [-6.5, 5.72, 32.15], [-3.28, 1.2, 31.83], [-1.25, 1.12, 31.84], [-5.27, 1.11, 31.95], [-3.36, 5.74, 30.71], [-0.02, 5.7, 49.25], [-9.75, 5.7, 47.83], [-0.03, 1.14, 48.22], [-10.96, 1.11, 48.13], [-8.53, 1.11, 48.14], [-0.02, 5.68, 46.74], [-9.73, 5.69, 46.05], [-12.86, 5.7, 44.91], [-9.6, 1.11, 44.7], [-7.79, 1.11, 44.8], [-11.69, 1.11, 44.82], [-9.74, 5.69, 43.55], [-0.02, 5.69, 42.84], [-9.74, 5.69, 41.59], [-0.01, 1.11, 41.59], [-11.0, 1.11, 41.59], [-8.47, 1.12, 41.59], [-0.01, 5.69, 40.34], [-9.74, 5.69, 39.63], [-0.01, 5.69, 38.38], [-9.74, 1.11, 38.38], [-7.76, 1.11, 38.38], [-11.72, 1.12, 38.38], [-9.74, 5.69, 37.12], [-0.02, 5.69, 36.42], [-9.64, 5.72, 35.08], [-12.87, 1.12, 35.25], [-11.04, 1.1, 35.18], [-8.46, 1.11, 35.16], [-0.01, 5.69, 33.9], [-9.77, 5.68, 33.24], [-0.03, 5.72, 32.11], [-9.74, 1.2, 31.83], [-7.74, 1.11, 31.95], [-11.76, 1.12, 31.83], [-9.64, 5.74, 30.71]], "largest_force_eV_per_A": 0.035}, "run_times": ["structure search with the learned potential PET-MAD and D3 (210 atoms): 552 s on 16 vCPUs (AMD EPYC).", "r²SCAN+rVV10 potentials and edges of a bulk crystal in our DFT code, 2 runs (2 to 6 atoms): 4 to 6 s each on 16 vCPUs (AMD EPYC, Intel Xeon).", "HSE06 band edges of a bulk crystal in our DFT code, 2 runs (2 to 6 atoms): 6 to 11 s each on 16 vCPUs (AMD EPYC, Intel Xeon).", "r²SCAN+rVV10 relaxation of a slab in our DFT code, 3 runs (66 to 210 atoms): 60 to 1,541 s each on 16 vCPUs (AMD EPYC).", "r²SCAN+rVV10 single point of a slab in our DFT code, 3 runs (66 to 210 atoms): 62 to 376 s each on 16 vCPUs (AMD EPYC)."]}